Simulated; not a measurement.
{"series": "On amorphous SiO₂ with 1.4 free OH per nm², a compound of C hands one Cl to one Si atom, while the rest of it bonds to an O atom", "what_changes": "the ligands that stay", "about": "These values are gathered from the members' own records, and the series may have further members that aren't given here. A pair of members is compared in the methods that have both. The methods disagree on it if two put it in opposite orders, each by more than any stated margin, and it's otherwise too close to tell if one is within that margin. Signs are counted likewise. A percentage is null where the mean size is within the margin. Agreement between methods doesn't show that they're right.", "quantities": [{"quantity": "the barrier from the lowest earlier minimum on the surface to the saddle, in eV", "methods_and_checks": [{"for": ["CCl₄", "COCl₂"], "about": "A model of a step in thermal atomic layer etching. Materials and reagents are varied systematically, so this pair needn't be a known or workable etch. A star marks what is bound to the surface. Each gas is the one written molecule, though some would condense or form dimers, as those of Al and Ga do strongly. Plane-wave PAW DFT on slabs in the DFT code, with no zero-point terms. A learned potential proposed the structures, r²SCAN+rVV10 converged them, and any other method is a single point on those. This sort of step hasn't been checked against measurements on surfaces. RPBE has no dispersion term, so can put a state that dispersion binds, as it does a large adsorbed molecule, far too high. The methods' agreement is therefore also counted without it. A value “on a cluster” is a hybrid's on the slab, corrected to the named method on a cluster that is cut from it, and so isn't independent of that hybrid's. A search with twice the effort and another seed led DFT to a highest saddle or a product over 0.1 eV lower in 8 of 28 repeated cases (by up to 1.19 eV), and to another sort of outcome in 3. On bare oxides alone, it found a lower one in 4 of 7. Products in which the halogen has also taken the site of one of the surface's O weren't sought, so the series leave out the few that turned up. "}, {"for": ["CH₃COCl"], "about": "A model of a step in thermal atomic layer etching. Materials and reagents are varied systematically, so this pair needn't be a known or workable etch. A star marks what is bound to the surface. Each gas is the one written molecule, though some would condense or form dimers, as those of Al and Ga do strongly. Plane-wave PAW DFT on slabs in the DFT code, with no zero-point terms. A learned potential proposed the structures, r²SCAN+rVV10 converged them, and any other method is a single point on those. This sort of step hasn't been checked against measurements on surfaces. RPBE has no dispersion term, so can put a state that dispersion binds, as it does a large adsorbed molecule, far too high. The methods' agreement is therefore also counted without it. A search with twice the effort and another seed led DFT to a highest saddle or a product over 0.1 eV lower in 8 of 28 repeated cases (by up to 1.19 eV), and to another sort of outcome in 3. On bare oxides alone, it found a lower one in 4 of 7. Products in which the halogen has also taken the site of one of the surface's O weren't sought, so the series leave out the few that turned up. "}], "members": [{"member": "CCl₄", "note": "O* + CCl₄ → O–CCl₃* + Cl*. C goes to a bridging O of the same Si atom. The reacting Si is in a strained three-membered ring, so it's probably more reactive than most of a silica surface. It's on the prepared surface, which can rebuild to a lower form. Its path's highest saddle is another motion's."}, {"member": "CH₃COCl", "note": "O* + CH₃COCl → O–CO(CH₃)* + Cl*. C goes to a bridging O of the same Si atom. No path was converged up to one of its minima, so a higher saddle may lie there. The reacting Si is in a strained three-membered ring, so it's probably more reactive than most of a silica surface. It's on the prepared surface, which can rebuild to a lower form. Its own record lists a doubt. It counts from the gas bound at another site.", "r²SCAN+rVV10": 1.69, "HSE06-D3(BJ)": 1.85, "rev-vdW-DF2": 1.63, "RPBE": 1.79, "ωB97M-V": 1.89}, {"member": "COCl₂", "note": "O* + COCl₂ → O–COCl* + Cl*. C goes to a bridging O of the same Si atom. The reacting Si is in a strained three-membered ring, so it's probably more reactive than most of a silica surface. It's on the prepared surface, which can rebuild to a lower form. Its own record lists a doubt.", "r²SCAN+rVV10": 1.53, "CCSD(T) on a cluster": 1.85, "HSE06-D3(BJ)": 1.67, "rev-vdW-DF2": 1.54, "RPBE": 1.57, "ωB97M-V": 1.71}], "agreement": {"margin": 0.03, "all methods but RPBE and CCSD(T) on a cluster": {"on_each_member's_sign": {"agree": 2, "disagree": 0}, "on_each_pair's_order": {"agree": 1, "disagree": 0}}, "all methods": {"on_each_member's_sign": {"agree": 2, "disagree": 0}, "on_each_pair's_order": {"agree": 1, "disagree": 0}}, "HSE06-D3(BJ) against r²SCAN+rVV10": {"on_each_member's_sign": {"agree": 2, "disagree": 0}, "on_each_pair's_order": {"agree": 1, "disagree": 0}, "mean_difference": 0.15, "mean_absolute_difference_as_percent_of_the_mean_size": 9.3, "mean_absolute_difference_in_changes_between_members_as_percent_of_their_mean_size": 12.5}, "rev-vdW-DF2 against r²SCAN+rVV10": {"on_each_member's_sign": {"agree": 2, "disagree": 0}, "on_each_pair's_order": {"agree": 1, "disagree": 0}, "mean_difference": -0.025, "mean_absolute_difference_as_percent_of_the_mean_size": 2.2, "mean_absolute_difference_in_changes_between_members_as_percent_of_their_mean_size": 43.8}, "ωB97M-V against r²SCAN+rVV10": {"on_each_member's_sign": {"agree": 2, "disagree": 0}, "on_each_pair's_order": {"agree": 1, "disagree": 0}, "mean_difference": 0.19, "mean_absolute_difference_as_percent_of_the_mean_size": 11.8, "mean_absolute_difference_in_changes_between_members_as_percent_of_their_mean_size": 12.5}, "RPBE against r²SCAN+rVV10": {"on_each_member's_sign": {"agree": 2, "disagree": 0}, "on_each_pair's_order": {"agree": 1, "disagree": 0}, "mean_difference": 0.07, "mean_absolute_difference_as_percent_of_the_mean_size": 4.3, "mean_absolute_difference_in_changes_between_members_as_percent_of_their_mean_size": 37.5}}}, {"quantity": "the largest rise on the whole way from the reactants to the products, any desorption included, in eV", "methods_and_checks": [{"for": ["CCl₄", "COCl₂"], "about": "A model of a step in thermal atomic layer etching. Materials and reagents are varied systematically, so this pair needn't be a known or workable etch. A star marks what is bound to the surface. Each gas is the one written molecule, though some would condense or form dimers, as those of Al and Ga do strongly. Plane-wave PAW DFT on slabs in the DFT code, with no zero-point terms. A learned potential proposed the structures, r²SCAN+rVV10 converged them, and any other method is a single point on those. This sort of step hasn't been checked against measurements on surfaces. RPBE has no dispersion term, so can put a state that dispersion binds, as it does a large adsorbed molecule, far too high. The methods' agreement is therefore also counted without it. A value “on a cluster” is a hybrid's on the slab, corrected to the named method on a cluster that is cut from it, and so isn't independent of that hybrid's. A search with twice the effort and another seed led DFT to a highest saddle or a product over 0.1 eV lower in 8 of 28 repeated cases (by up to 1.19 eV), and to another sort of outcome in 3. On bare oxides alone, it found a lower one in 4 of 7. Products in which the halogen has also taken the site of one of the surface's O weren't sought, so the series leave out the few that turned up. "}, {"for": ["CH₃COCl"], "about": "A model of a step in thermal atomic layer etching. Materials and reagents are varied systematically, so this pair needn't be a known or workable etch. A star marks what is bound to the surface. Each gas is the one written molecule, though some would condense or form dimers, as those of Al and Ga do strongly. Plane-wave PAW DFT on slabs in the DFT code, with no zero-point terms. A learned potential proposed the structures, r²SCAN+rVV10 converged them, and any other method is a single point on those. This sort of step hasn't been checked against measurements on surfaces. RPBE has no dispersion term, so can put a state that dispersion binds, as it does a large adsorbed molecule, far too high. The methods' agreement is therefore also counted without it. A search with twice the effort and another seed led DFT to a highest saddle or a product over 0.1 eV lower in 8 of 28 repeated cases (by up to 1.19 eV), and to another sort of outcome in 3. On bare oxides alone, it found a lower one in 4 of 7. Products in which the halogen has also taken the site of one of the surface's O weren't sought, so the series leave out the few that turned up. "}], "members": [{"member": "CCl₄", "note": "O* + CCl₄ → O–CCl₃* + Cl*. C goes to a bridging O of the same Si atom. The reacting Si is in a strained three-membered ring, so it's probably more reactive than most of a silica surface. It's on the prepared surface, which can rebuild to a lower form. Its path's highest saddle is another motion's."}, {"member": "CH₃COCl", "note": "O* + CH₃COCl → O–CO(CH₃)* + Cl*. C goes to a bridging O of the same Si atom. No path was converged up to one of its minima, so a higher saddle may lie there. The reacting Si is in a strained three-membered ring, so it's probably more reactive than most of a silica surface. It's on the prepared surface, which can rebuild to a lower form. Its own record lists a doubt. It counts from the gas bound at another site.", "r²SCAN+rVV10": 1.69, "HSE06-D3(BJ)": 1.85, "rev-vdW-DF2": 1.63, "RPBE": 1.79, "ωB97M-V": 1.89}, {"member": "COCl₂", "note": "O* + COCl₂ → O–COCl* + Cl*. C goes to a bridging O of the same Si atom. The reacting Si is in a strained three-membered ring, so it's probably more reactive than most of a silica surface. It's on the prepared surface, which can rebuild to a lower form. Its own record lists a doubt.", "r²SCAN+rVV10": 1.53, "CCSD(T) on a cluster": 1.85, "HSE06-D3(BJ)": 1.67, "rev-vdW-DF2": 1.54, "RPBE": 1.94, "ωB97M-V": 1.71}], "agreement": {"margin": 0.03, "all methods but RPBE and CCSD(T) on a cluster": {"on_each_member's_sign": {"agree": 2, "disagree": 0}, "on_each_pair's_order": {"agree": 1, "disagree": 0}}, "all methods": {"on_each_member's_sign": {"agree": 2, "disagree": 0}, "on_each_pair's_order": {"agree": 0, "disagree": 1}}, "HSE06-D3(BJ) against r²SCAN+rVV10": {"on_each_member's_sign": {"agree": 2, "disagree": 0}, "on_each_pair's_order": {"agree": 1, "disagree": 0}, "mean_difference": 0.15, "mean_absolute_difference_as_percent_of_the_mean_size": 9.3, "mean_absolute_difference_in_changes_between_members_as_percent_of_their_mean_size": 12.5}, "rev-vdW-DF2 against r²SCAN+rVV10": {"on_each_member's_sign": {"agree": 2, "disagree": 0}, "on_each_pair's_order": {"agree": 1, "disagree": 0}, "mean_difference": -0.025, "mean_absolute_difference_as_percent_of_the_mean_size": 2.2, "mean_absolute_difference_in_changes_between_members_as_percent_of_their_mean_size": 43.8}, "ωB97M-V against r²SCAN+rVV10": {"on_each_member's_sign": {"agree": 2, "disagree": 0}, "on_each_pair's_order": {"agree": 1, "disagree": 0}, "mean_difference": 0.19, "mean_absolute_difference_as_percent_of_the_mean_size": 11.8, "mean_absolute_difference_in_changes_between_members_as_percent_of_their_mean_size": 12.5}, "RPBE against r²SCAN+rVV10": {"on_each_member's_sign": {"agree": 2, "disagree": 0}, "on_each_pair's_order": {"agree": 0, "disagree": 1}, "mean_difference": 0.255, "mean_absolute_difference_as_percent_of_the_mean_size": 15.8, "mean_absolute_difference_in_changes_between_members_as_percent_of_their_mean_size": 193.7}}}, {"quantity": "the saddle's energy from the gas, in eV", "methods_and_checks": [{"for": ["CCl₄", "COCl₂"], "about": "A model of a step in thermal atomic layer etching. Materials and reagents are varied systematically, so this pair needn't be a known or workable etch. A star marks what is bound to the surface. Each gas is the one written molecule, though some would condense or form dimers, as those of Al and Ga do strongly. Plane-wave PAW DFT on slabs in the DFT code, with no zero-point terms. A learned potential proposed the structures, r²SCAN+rVV10 converged them, and any other method is a single point on those. This sort of step hasn't been checked against measurements on surfaces. RPBE has no dispersion term, so can put a state that dispersion binds, as it does a large adsorbed molecule, far too high. The methods' agreement is therefore also counted without it. A value “on a cluster” is a hybrid's on the slab, corrected to the named method on a cluster that is cut from it, and so isn't independent of that hybrid's. A search with twice the effort and another seed led DFT to a highest saddle or a product over 0.1 eV lower in 8 of 28 repeated cases (by up to 1.19 eV), and to another sort of outcome in 3. On bare oxides alone, it found a lower one in 4 of 7. Products in which the halogen has also taken the site of one of the surface's O weren't sought, so the series leave out the few that turned up. "}, {"for": ["CH₃COCl"], "about": "A model of a step in thermal atomic layer etching. Materials and reagents are varied systematically, so this pair needn't be a known or workable etch. A star marks what is bound to the surface. Each gas is the one written molecule, though some would condense or form dimers, as those of Al and Ga do strongly. Plane-wave PAW DFT on slabs in the DFT code, with no zero-point terms. A learned potential proposed the structures, r²SCAN+rVV10 converged them, and any other method is a single point on those. This sort of step hasn't been checked against measurements on surfaces. RPBE has no dispersion term, so can put a state that dispersion binds, as it does a large adsorbed molecule, far too high. The methods' agreement is therefore also counted without it. A search with twice the effort and another seed led DFT to a highest saddle or a product over 0.1 eV lower in 8 of 28 repeated cases (by up to 1.19 eV), and to another sort of outcome in 3. On bare oxides alone, it found a lower one in 4 of 7. Products in which the halogen has also taken the site of one of the surface's O weren't sought, so the series leave out the few that turned up. "}], "members": [{"member": "CCl₄", "note": "O* + CCl₄ → O–CCl₃* + Cl*. C goes to a bridging O of the same Si atom. The reacting Si is in a strained three-membered ring, so it's probably more reactive than most of a silica surface. It's on the prepared surface, which can rebuild to a lower form. Its path's highest saddle is another motion's."}, {"member": "CH₃COCl", "note": "O* + CH₃COCl → O–CO(CH₃)* + Cl*. C goes to a bridging O of the same Si atom. No path was converged up to one of its minima, so a higher saddle may lie there. The reacting Si is in a strained three-membered ring, so it's probably more reactive than most of a silica surface. It's on the prepared surface, which can rebuild to a lower form. Its own record lists a doubt.", "r²SCAN+rVV10": 0.73, "HSE06-D3(BJ)": 0.91, "rev-vdW-DF2": 0.8, "RPBE": 1.67, "ωB97M-V": 0.92}, {"member": "COCl₂", "note": "O* + COCl₂ → O–COCl* + Cl*. C goes to a bridging O of the same Si atom. The reacting Si is in a strained three-membered ring, so it's probably more reactive than most of a silica surface. It's on the prepared surface, which can rebuild to a lower form. Its own record lists a doubt.", "r²SCAN+rVV10": 0.99, "CCSD(T) on a cluster": 1.27, "HSE06-D3(BJ)": 1.09, "rev-vdW-DF2": 1.07, "RPBE": 1.94, "ωB97M-V": 1.13}], "agreement": {"margin": 0.03, "all methods but RPBE and CCSD(T) on a cluster": {"on_each_member's_sign": {"agree": 2, "disagree": 0}, "on_each_pair's_order": {"agree": 1, "disagree": 0}}, "all methods": {"on_each_member's_sign": {"agree": 2, "disagree": 0}, "on_each_pair's_order": {"agree": 1, "disagree": 0}}, "HSE06-D3(BJ) against r²SCAN+rVV10": {"on_each_member's_sign": {"agree": 2, "disagree": 0}, "on_each_pair's_order": {"agree": 1, "disagree": 0}, "mean_difference": 0.14, "mean_absolute_difference_as_percent_of_the_mean_size": 16.3, "mean_absolute_difference_in_changes_between_members_as_percent_of_their_mean_size": 30.8}, "rev-vdW-DF2 against r²SCAN+rVV10": {"on_each_member's_sign": {"agree": 2, "disagree": 0}, "on_each_pair's_order": {"agree": 1, "disagree": 0}, "mean_difference": 0.075, "mean_absolute_difference_as_percent_of_the_mean_size": 8.7, "mean_absolute_difference_in_changes_between_members_as_percent_of_their_mean_size": 3.8}, "ωB97M-V against r²SCAN+rVV10": {"on_each_member's_sign": {"agree": 2, "disagree": 0}, "on_each_pair's_order": {"agree": 1, "disagree": 0}, "mean_difference": 0.165, "mean_absolute_difference_as_percent_of_the_mean_size": 19.2, "mean_absolute_difference_in_changes_between_members_as_percent_of_their_mean_size": 19.2}, "RPBE against r²SCAN+rVV10": {"on_each_member's_sign": {"agree": 2, "disagree": 0}, "on_each_pair's_order": {"agree": 1, "disagree": 0}, "mean_difference": 0.945, "mean_absolute_difference_as_percent_of_the_mean_size": 109.9, "mean_absolute_difference_in_changes_between_members_as_percent_of_their_mean_size": 3.8}}}, {"quantity": "the adsorption energy, in eV", "methods_and_checks": [{"for": ["CCl₄", "COCl₂"], "about": "A model of a step in thermal atomic layer etching. Materials and reagents are varied systematically, so this pair needn't be a known or workable etch. A star marks what is bound to the surface. Each gas is the one written molecule, though some would condense or form dimers, as those of Al and Ga do strongly. Plane-wave PAW DFT on slabs in the DFT code, with no zero-point terms. A learned potential proposed the structures, r²SCAN+rVV10 converged them, and any other method is a single point on those. This sort of step hasn't been checked against measurements on surfaces. RPBE has no dispersion term, so can put a state that dispersion binds, as it does a large adsorbed molecule, far too high. The methods' agreement is therefore also counted without it. A value “on a cluster” is a hybrid's on the slab, corrected to the named method on a cluster that is cut from it, and so isn't independent of that hybrid's. A search with twice the effort and another seed led DFT to a highest saddle or a product over 0.1 eV lower in 8 of 28 repeated cases (by up to 1.19 eV), and to another sort of outcome in 3. On bare oxides alone, it found a lower one in 4 of 7. Products in which the halogen has also taken the site of one of the surface's O weren't sought, so the series leave out the few that turned up. "}, {"for": ["CH₃COCl"], "about": "A model of a step in thermal atomic layer etching. Materials and reagents are varied systematically, so this pair needn't be a known or workable etch. A star marks what is bound to the surface. Each gas is the one written molecule, though some would condense or form dimers, as those of Al and Ga do strongly. Plane-wave PAW DFT on slabs in the DFT code, with no zero-point terms. A learned potential proposed the structures, r²SCAN+rVV10 converged them, and any other method is a single point on those. This sort of step hasn't been checked against measurements on surfaces. RPBE has no dispersion term, so can put a state that dispersion binds, as it does a large adsorbed molecule, far too high. The methods' agreement is therefore also counted without it. A search with twice the effort and another seed led DFT to a highest saddle or a product over 0.1 eV lower in 8 of 28 repeated cases (by up to 1.19 eV), and to another sort of outcome in 3. On bare oxides alone, it found a lower one in 4 of 7. Products in which the halogen has also taken the site of one of the surface's O weren't sought, so the series leave out the few that turned up. "}], "members": [{"member": "CCl₄", "note": "O* + CCl₄ → O–CCl₃* + Cl*. The reacting Si is in a strained three-membered ring, so it's probably more reactive than most of a silica surface. It's on the prepared surface, which can rebuild to a lower form. Its own record lists a doubt.", "r²SCAN+rVV10": -0.56, "CCSD(T) on a cluster": -0.61, "HSE06-D3(BJ)": -0.62, "rev-vdW-DF2": -0.48, "RPBE": 0.35, "ωB97M-V on a cluster": -0.61}, {"member": "CH₃COCl", "note": "O* + CH₃COCl → O–CO(CH₃)* + Cl*. The reacting Si is in a strained three-membered ring, so it's probably more reactive than most of a silica surface. It's on the prepared surface, which can rebuild to a lower form. Its own record lists a doubt.", "r²SCAN+rVV10": -0.96, "HSE06-D3(BJ)": -0.94, "rev-vdW-DF2": -0.84, "RPBE": -0.12, "ωB97M-V": -0.97}, {"member": "COCl₂", "note": "O* + COCl₂ → O–COCl* + Cl*. The reacting Si is in a strained three-membered ring, so it's probably more reactive than most of a silica surface. It's on the prepared surface, which can rebuild to a lower form. Its own record lists a doubt.", "r²SCAN+rVV10": -0.54, "CCSD(T) on a cluster": -0.58, "HSE06-D3(BJ)": -0.58, "rev-vdW-DF2": -0.46, "RPBE": 0.37, "ωB97M-V": -0.58}], "agreement": {"margin": 0.03, "all methods but CCSD(T) on a cluster and RPBE and ωB97M-V on a cluster": {"on_each_member's_sign": {"agree": 3, "disagree": 0}, "on_each_pair's_order": {"agree": 2, "disagree": 0, "too_close_to_tell": 1}}, "all methods": {"on_each_member's_sign": {"agree": 1, "disagree": 2}, "on_each_pair's_order": {"agree": 2, "disagree": 0, "too_close_to_tell": 1}}, "HSE06-D3(BJ) against r²SCAN+rVV10": {"on_each_member's_sign": {"agree": 3, "disagree": 0}, "on_each_pair's_order": {"agree": 2, "disagree": 0, "too_close_to_tell": 1}, "mean_difference": -0.0267, "mean_absolute_difference_as_percent_of_the_mean_size": 5.8, "mean_absolute_difference_in_changes_between_members_as_percent_of_their_mean_size": 19.0}, "rev-vdW-DF2 against r²SCAN+rVV10": {"on_each_member's_sign": {"agree": 3, "disagree": 0}, "on_each_pair's_order": {"agree": 2, "disagree": 0, "too_close_to_tell": 1}, "mean_difference": 0.0933, "mean_absolute_difference_as_percent_of_the_mean_size": 13.6, "mean_absolute_difference_in_changes_between_members_as_percent_of_their_mean_size": 9.5}, "ωB97M-V against r²SCAN+rVV10": {"on_each_member's_sign": {"agree": 2, "disagree": 0}, "on_each_pair's_order": {"agree": 1, "disagree": 0}, "mean_difference": -0.025, "mean_absolute_difference_as_percent_of_the_mean_size": 3.3, "mean_absolute_difference_in_changes_between_members_as_percent_of_their_mean_size": 7.1}, "RPBE against r²SCAN+rVV10": {"on_each_member's_sign": {"agree": 1, "disagree": 2}, "on_each_pair's_order": {"agree": 2, "disagree": 0, "too_close_to_tell": 1}, "mean_difference": 0.887, "mean_absolute_difference_as_percent_of_the_mean_size": 129.1, "mean_absolute_difference_in_changes_between_members_as_percent_of_their_mean_size": 16.7}, "CCSD(T) on a cluster against r²SCAN+rVV10": {"on_each_member's_sign": {"agree": 2, "disagree": 0}, "on_each_pair's_order": {"agree": 0, "disagree": 0, "too_close_to_tell": 1}, "mean_difference": -0.045, "mean_absolute_difference_as_percent_of_the_mean_size": 8.2, "mean_absolute_difference_in_changes_between_members_as_percent_of_their_mean_size": null}}}, {"quantity": "the reaction energy, in eV", "methods_and_checks": [{"for": ["CCl₄", "COCl₂"], "about": "A model of a step in thermal atomic layer etching. Materials and reagents are varied systematically, so this pair needn't be a known or workable etch. A star marks what is bound to the surface. Each gas is the one written molecule, though some would condense or form dimers, as those of Al and Ga do strongly. Plane-wave PAW DFT on slabs in the DFT code, with no zero-point terms. A learned potential proposed the structures, r²SCAN+rVV10 converged them, and any other method is a single point on those. This sort of step hasn't been checked against measurements on surfaces. RPBE has no dispersion term, so can put a state that dispersion binds, as it does a large adsorbed molecule, far too high. The methods' agreement is therefore also counted without it. A value “on a cluster” is a hybrid's on the slab, corrected to the named method on a cluster that is cut from it, and so isn't independent of that hybrid's. A search with twice the effort and another seed led DFT to a highest saddle or a product over 0.1 eV lower in 8 of 28 repeated cases (by up to 1.19 eV), and to another sort of outcome in 3. On bare oxides alone, it found a lower one in 4 of 7. Products in which the halogen has also taken the site of one of the surface's O weren't sought, so the series leave out the few that turned up. "}, {"for": ["CH₃COCl"], "about": "A model of a step in thermal atomic layer etching. Materials and reagents are varied systematically, so this pair needn't be a known or workable etch. A star marks what is bound to the surface. Each gas is the one written molecule, though some would condense or form dimers, as those of Al and Ga do strongly. Plane-wave PAW DFT on slabs in the DFT code, with no zero-point terms. A learned potential proposed the structures, r²SCAN+rVV10 converged them, and any other method is a single point on those. This sort of step hasn't been checked against measurements on surfaces. RPBE has no dispersion term, so can put a state that dispersion binds, as it does a large adsorbed molecule, far too high. The methods' agreement is therefore also counted without it. A search with twice the effort and another seed led DFT to a highest saddle or a product over 0.1 eV lower in 8 of 28 repeated cases (by up to 1.19 eV), and to another sort of outcome in 3. On bare oxides alone, it found a lower one in 4 of 7. Products in which the halogen has also taken the site of one of the surface's O weren't sought, so the series leave out the few that turned up. "}], "members": [{"member": "CCl₄", "note": "O* + CCl₄ → O–CCl₃* + Cl*. The reacting Si is in a strained three-membered ring, so it's probably more reactive than most of a silica surface. It's on the prepared surface, which can rebuild to a lower form. It's to the product of this one path. Its own record lists a doubt.", "r²SCAN+rVV10": -1.75, "CCSD(T) on a cluster": -1.64, "HSE06-D3(BJ)": -1.78, "rev-vdW-DF2": -1.4, "RPBE": -0.4, "ωB97M-V on a cluster": -1.73}, {"member": "CH₃COCl", "note": "O* + CH₃COCl → O–CO(CH₃)* + Cl*. The reacting Si is in a strained three-membered ring, so it's probably more reactive than most of a silica surface. It's on the prepared surface, which can rebuild to a lower form. It's to the lowest product that was found, and not the path's own. Its own record lists a doubt.", "r²SCAN+rVV10": -1.72, "HSE06-D3(BJ)": -1.77, "rev-vdW-DF2": -1.38, "RPBE": -0.48, "ωB97M-V": -1.75}, {"member": "COCl₂", "note": "O* + COCl₂ → O–COCl* + Cl*. The reacting Si is in a strained three-membered ring, so it's probably more reactive than most of a silica surface. It's on the prepared surface, which can rebuild to a lower form. It's to the lowest product that was found, and not the path's own. Its own record lists a doubt.", "r²SCAN+rVV10": -1.78, "HSE06-D3(BJ)": -1.83, "rev-vdW-DF2": -1.42, "RPBE": -0.56, "ωB97M-V": -1.78}], "agreement": {"margin": 0.03, "all methods but CCSD(T) on a cluster and RPBE and ωB97M-V on a cluster": {"on_each_member's_sign": {"agree": 3, "disagree": 0}, "on_each_pair's_order": {"agree": 0, "disagree": 0, "too_close_to_tell": 3}}, "all methods": {"on_each_member's_sign": {"agree": 3, "disagree": 0}, "on_each_pair's_order": {"agree": 0, "disagree": 0, "too_close_to_tell": 3}}, "HSE06-D3(BJ) against r²SCAN+rVV10": {"on_each_member's_sign": {"agree": 3, "disagree": 0}, "on_each_pair's_order": {"agree": 1, "disagree": 0, "too_close_to_tell": 2}, "mean_difference": -0.0433, "mean_absolute_difference_as_percent_of_the_mean_size": 2.5, "mean_absolute_difference_in_changes_between_members_as_percent_of_their_mean_size": 33.3}, "rev-vdW-DF2 against r²SCAN+rVV10": {"on_each_member's_sign": {"agree": 3, "disagree": 0}, "on_each_pair's_order": {"agree": 1, "disagree": 0, "too_close_to_tell": 2}, "mean_difference": 0.35, "mean_absolute_difference_as_percent_of_the_mean_size": 20.0, "mean_absolute_difference_in_changes_between_members_as_percent_of_their_mean_size": 33.3}, "ωB97M-V against r²SCAN+rVV10": {"on_each_member's_sign": {"agree": 2, "disagree": 0}, "on_each_pair's_order": {"agree": 0, "disagree": 0, "too_close_to_tell": 1}, "mean_difference": -0.015, "mean_absolute_difference_as_percent_of_the_mean_size": 0.9, "mean_absolute_difference_in_changes_between_members_as_percent_of_their_mean_size": 50.0}, "RPBE against r²SCAN+rVV10": {"on_each_member's_sign": {"agree": 3, "disagree": 0}, "on_each_pair's_order": {"agree": 1, "disagree": 0, "too_close_to_tell": 2}, "mean_difference": 1.27, "mean_absolute_difference_as_percent_of_the_mean_size": 72.6, "mean_absolute_difference_in_changes_between_members_as_percent_of_their_mean_size": 216.7}}}]}